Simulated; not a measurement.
{"series": "added HBr, on bare bixbyite In₂O₃(111)", "what_changes": "the coverage", "about": "These values are gathered from the members' own records, and the series may have further members that aren't given here. A pair of members is compared in the methods that have both. The methods disagree on it if two put it in opposite orders, each by more than any stated margin, and it's otherwise too close to tell if one is within that margin. Signs are counted likewise. A percentage is null where the mean size is within the margin. Agreement between methods doesn't show that they're right.", "quantities": [{"quantity": "the mean energy of HBr(g) → HBr(surface, split or whole), in eV", "methods_and_checks": ["r²SCAN+rVV10, on the lowest structures that a search on learned potentials and DFT's relaxations found. A mean or a change counts from the starting surface. RPBE, rev-vdW-DF2 and HSE06 are single points on the r²SCAN+rVV10 structures and lattice, and of those only rev-vdW-DF2 has dispersion. The cell keeps the untreated lattice, so a modified layer can be strained. Energies have no zero-point, thermal or spin–orbit terms, and none is a barrier. These values haven't been checked against measurements."], "members": [{"member": "0.6 per nm², or 1 for each (1×1) cell of the unreconstructed face", "note": "The added atoms lie on the surface, and break none of its back bonds. Still whole: 0 of the 1 HBr.", "r²SCAN+rVV10": -3.05, "RPBE": -2.06, "rev-vdW-DF2": -2.65, "HSE06": -2.68}, {"member": "1.7 per nm², or 3 for each (1×1) cell of the unreconstructed face", "note": "The added atoms lie on the surface, and break none of its back bonds. Still whole: 0 of the 3 HBr.", "r²SCAN+rVV10": -2.91, "RPBE": -1.96, "rev-vdW-DF2": -2.52, "HSE06": -2.54}, {"member": "3.4 per nm², or 6 for each (1×1) cell of the unreconstructed face", "note": "The added atoms lie on the surface, and break none of its back bonds. Still whole: 0 of the 6 HBr.", "r²SCAN+rVV10": -2.3, "RPBE": -1.41, "rev-vdW-DF2": -1.98, "HSE06": -1.96}, {"member": "5.1 per nm², or 9 for each (1×1) cell of the unreconstructed face", "note": "Back bonds broken in the cell: 10. Added atoms that lie beneath a neighbour, other than H on N, O or a halogen: 0. Atoms other than H, N, O, S and halogens that lie over 1.2 Å from the starting places that they best match: 2 In (up to 6.2 Å; 2 lifted by over 1.5 Å, and at most 3.0). Still whole: 0 of the 9 HBr. New bonds among the surface's own atoms: 5 In–O.", "r²SCAN+rVV10": -2.01, "RPBE": -1.29, "rev-vdW-DF2": -1.76, "HSE06": -1.75}, {"member": "6.8 per nm², or 12 for each (1×1) cell of the unreconstructed face", "note": "Back bonds broken in the cell: 10. Added atoms that lie beneath a neighbour, other than H on N, O or a halogen: 0. Atoms other than H, N, O, S and halogens that lie over 1.2 Å from the starting places that they best match: 2 In (up to 5.8 Å; 2 lifted by over 1.5 Å, and at most 3.8). Still whole: 0 of the 12 HBr. New bonds among the surface's own atoms: 2 In–O.", "r²SCAN+rVV10": -1.85, "RPBE": -1.17, "rev-vdW-DF2": -1.63, "HSE06": -1.61}, {"member": "10.1 per nm², or 18 for each (1×1) cell of the unreconstructed face", "note": "Back bonds broken in the cell: 15. Added atoms that lie beneath a neighbour, other than H on N, O or a halogen: 2. Atoms other than H, N, O, S and halogens that lie over 1.2 Å from the starting places that they best match: 3 In (up to 5.5 Å; 3 lifted by over 1.5 Å, and at most 4.3). Still whole: 0 of the 18 HBr. Formed, and still on the surface: 1 H₃O⁺.", "r²SCAN+rVV10": -1.52, "RPBE": -0.89, "rev-vdW-DF2": -1.33, "HSE06": -1.29}], "agreement": {"margin": 0.03, "all methods": {"on_each_member's_sign": {"agree": 6, "disagree": 0}, "on_each_pair's_order": {"agree": 15, "disagree": 0}}, "RPBE against r²SCAN+rVV10": {"on_each_member's_sign": {"agree": 6, "disagree": 0}, "on_each_pair's_order": {"agree": 15, "disagree": 0}, "mean_difference": 0.81, "mean_absolute_difference_as_percent_of_the_mean_size": 35.6, "mean_absolute_difference_in_changes_between_members_as_percent_of_their_mean_size": 25.0}, "rev-vdW-DF2 against r²SCAN+rVV10": {"on_each_member's_sign": {"agree": 6, "disagree": 0}, "on_each_pair's_order": {"agree": 15, "disagree": 0}, "mean_difference": 0.295, "mean_absolute_difference_as_percent_of_the_mean_size": 13.0, "mean_absolute_difference_in_changes_between_members_as_percent_of_their_mean_size": 14.7}, "HSE06 against r²SCAN+rVV10": {"on_each_member's_sign": {"agree": 6, "disagree": 0}, "on_each_pair's_order": {"agree": 15, "disagree": 0}, "mean_difference": 0.302, "mean_absolute_difference_as_percent_of_the_mean_size": 13.3, "mean_absolute_difference_in_changes_between_members_as_percent_of_their_mean_size": 10.5}}}, {"quantity": "the rise of the vacuum level over the slab's inside, in eV", "methods_and_checks": [{"for": ["0.6 per nm², or 1 for each (1×1) cell of the unreconstructed face", "1.7 per nm², or 3 for each (1×1) cell of the unreconstructed face", "3.4 per nm², or 6 for each (1×1) cell of the unreconstructed face"], "about": "r²SCAN+rVV10, on the lowest structures that a search on learned potentials and DFT's relaxations found. A mean or a change counts from the starting surface. RPBE, rev-vdW-DF2 and HSE06 are single points on the r²SCAN+rVV10 structures and lattice, and of those only rev-vdW-DF2 has dispersion. The cell keeps the untreated lattice, so a modified layer can be strained. Energies have no zero-point, thermal or spin–orbit terms, and none is a barrier. These values haven't been checked against measurements."}, {"for": ["5.1 per nm², or 9 for each (1×1) cell of the unreconstructed face", "6.8 per nm², or 12 for each (1×1) cell of the unreconstructed face", "10.1 per nm², or 18 for each (1×1) cell of the unreconstructed face"], "about": "r²SCAN+rVV10, on the lowest structures that a search on learned potentials and DFT's relaxations found. A mean or a change counts from the starting surface. RPBE, rev-vdW-DF2 and HSE06 are single points on the r²SCAN+rVV10 structures and lattice, and of those only rev-vdW-DF2 has dispersion. The cell keeps the untreated lattice, so a modified layer can be strained. Energies have no zero-point, thermal or spin–orbit terms, and none is a barrier. These values haven't been checked against measurements. A rebuilt layer's shift of levels depends on the structure that its search ended in, which all the methods share. In 76 such layers a second search moved it by a mean 22% (0.24 eV) in r²SCAN+rVV10, and by up to 2 eV, with a change of sign. It moved 78 plain overlayers' shifts by a mean 4%, and seven of those by 0.05 to 0.5 eV."}], "members": [{"member": "0.6 per nm², or 1 for each (1×1) cell of the unreconstructed face", "r²SCAN+rVV10": -0.03, "RPBE": -0.01, "rev-vdW-DF2": -0.04, "HSE06": -0.01}, {"member": "1.7 per nm², or 3 for each (1×1) cell of the unreconstructed face", "r²SCAN+rVV10": -0.05, "RPBE": 0.0, "rev-vdW-DF2": -0.09, "HSE06": 0.0}, {"member": "3.4 per nm², or 6 for each (1×1) cell of the unreconstructed face", "r²SCAN+rVV10": 0.87, "RPBE": 0.88, "rev-vdW-DF2": 0.74, "HSE06": 0.96}, {"member": "5.1 per nm², or 9 for each (1×1) cell of the unreconstructed face", "r²SCAN+rVV10": 0.86, "RPBE": 0.88, "rev-vdW-DF2": 0.72, "HSE06": 0.95}, {"member": "6.8 per nm², or 12 for each (1×1) cell of the unreconstructed face", "r²SCAN+rVV10": 1.53, "RPBE": 1.54, "rev-vdW-DF2": 1.34, "HSE06": 1.66}, {"member": "10.1 per nm², or 18 for each (1×1) cell of the unreconstructed face", "r²SCAN+rVV10": 1.67, "RPBE": 1.65, "rev-vdW-DF2": 1.43, "HSE06": 1.79}], "agreement": {"margin": 0.03, "all methods": {"on_each_member's_sign": {"agree": 4, "disagree": 0, "too_close_to_tell": 2}, "on_each_pair's_order": {"agree": 13, "disagree": 0, "too_close_to_tell": 2}}, "RPBE against r²SCAN+rVV10": {"on_each_member's_sign": {"agree": 4, "disagree": 0, "too_close_to_tell": 2}, "on_each_pair's_order": {"agree": 13, "disagree": 0, "too_close_to_tell": 2}, "mean_difference": 0.015, "mean_absolute_difference_as_percent_of_the_mean_size": 2.6, "mean_absolute_difference_in_changes_between_members_as_percent_of_their_mean_size": 2.9}, "rev-vdW-DF2 against r²SCAN+rVV10": {"on_each_member's_sign": {"agree": 5, "disagree": 0, "too_close_to_tell": 1}, "on_each_pair's_order": {"agree": 13, "disagree": 0, "too_close_to_tell": 2}, "mean_difference": -0.125, "mean_absolute_difference_as_percent_of_the_mean_size": 15.0, "mean_absolute_difference_in_changes_between_members_as_percent_of_their_mean_size": 12.1}, "HSE06 against r²SCAN+rVV10": {"on_each_member's_sign": {"agree": 4, "disagree": 0, "too_close_to_tell": 2}, "on_each_pair's_order": {"agree": 13, "disagree": 0, "too_close_to_tell": 2}, "mean_difference": 0.0833, "mean_absolute_difference_as_percent_of_the_mean_size": 10.0, "mean_absolute_difference_in_changes_between_members_as_percent_of_their_mean_size": 5.7}}}, {"quantity": "the energy to take off H₂O(g), in eV", "methods_and_checks": ["r²SCAN+rVV10. Each value is one local removal from the lowest structure that a search found, with ligands from within 5 Å. What stays behind was only relaxed, so a value is an upper bound, and can jump by several eV between members with the atom that was within reach and how well its hole heals. All the methods share those structures, so their agreement doesn't make such a jump a trend in etching. None has been checked against a measurement. RPBE, rev-vdW-DF2 and HSE06 are single points on the r²SCAN+rVV10 structures and lattice, and of those only rev-vdW-DF2 has dispersion. The cell keeps the untreated lattice, so a modified layer can be strained. Energies have no zero-point, thermal or spin–orbit terms, and none is a barrier."], "members": [{"member": "1.7 per nm², or 3 for each (1×1) cell of the unreconstructed face", "note": "Bonds cut: 3 In–O and 1 O–H. It had 1 of its 2 ligands, and took 1 from other atoms.", "r²SCAN+rVV10": 2.75, "RPBE": 1.76, "rev-vdW-DF2": 2.33, "HSE06": 2.33}, {"member": "3.4 per nm², or 6 for each (1×1) cell of the unreconstructed face", "note": "Bonds cut: 3 In–O and 1 O–H. It had 1 of its 2 ligands, and took 1 from other atoms.", "r²SCAN+rVV10": 0.83, "RPBE": 0.33, "rev-vdW-DF2": 0.7, "HSE06": 0.57}, {"member": "5.1 per nm², or 9 for each (1×1) cell of the unreconstructed face", "note": "Bonds cut: 2 In–O and 1 O–H. It had 1 of its 2 ligands, and took 1 from other atoms. With the rest in its lowest known form it would be 1.03 eV in r²SCAN+rVV10.", "r²SCAN+rVV10": 1.47, "RPBE": 0.55, "rev-vdW-DF2": 1.17, "HSE06": 1.04}, {"member": "6.8 per nm², or 12 for each (1×1) cell of the unreconstructed face", "note": "Bonds cut: 2 In–O and 1 O–H. It had 1 of its 2 ligands, and took 1 from other atoms.", "r²SCAN+rVV10": 0.56, "RPBE": -0.09, "rev-vdW-DF2": 0.41, "HSE06": 0.27}, {"member": "10.1 per nm², or 18 for each (1×1) cell of the unreconstructed face", "note": "Bonds cut: 1 O–H. It had 2 of its 2 ligands already.", "r²SCAN+rVV10": 1.22, "RPBE": 0.64, "rev-vdW-DF2": 1.07, "HSE06": 0.96}], "agreement": {"margin": 0.03, "all methods": {"on_each_member's_sign": {"agree": 4, "disagree": 1}, "on_each_pair's_order": {"agree": 9, "disagree": 1}}, "RPBE against r²SCAN+rVV10": {"on_each_member's_sign": {"agree": 4, "disagree": 1}, "on_each_pair's_order": {"agree": 9, "disagree": 1}, "mean_difference": -0.728, "mean_absolute_difference_as_percent_of_the_mean_size": 53.3, "mean_absolute_difference_in_changes_between_members_as_percent_of_their_mean_size": 26.3}, "rev-vdW-DF2 against r²SCAN+rVV10": {"on_each_member's_sign": {"agree": 5, "disagree": 0}, "on_each_pair's_order": {"agree": 10, "disagree": 0}, "mean_difference": -0.23, "mean_absolute_difference_as_percent_of_the_mean_size": 16.8, "mean_absolute_difference_in_changes_between_members_as_percent_of_their_mean_size": 14.5}, "HSE06 against r²SCAN+rVV10": {"on_each_member's_sign": {"agree": 5, "disagree": 0}, "on_each_pair's_order": {"agree": 10, "disagree": 0}, "mean_difference": -0.332, "mean_absolute_difference_as_percent_of_the_mean_size": 24.3, "mean_absolute_difference_in_changes_between_members_as_percent_of_their_mean_size": 10.0}}}, {"quantity": "the energy to take off InBr₃(g), in eV", "methods_and_checks": ["r²SCAN+rVV10. Each value is one local removal from the lowest structure that a search found, with ligands from within 5 Å. What stays behind was only relaxed, so a value is an upper bound, and can jump by several eV between members with the atom that was within reach and how well its hole heals. All the methods share those structures, so their agreement doesn't make such a jump a trend in etching. None has been checked against a measurement. RPBE, rev-vdW-DF2 and HSE06 are single points on the r²SCAN+rVV10 structures and lattice, and of those only rev-vdW-DF2 has dispersion. The cell keeps the untreated lattice, so a modified layer can be strained. Energies have no zero-point, thermal or spin–orbit terms, and none is a barrier."], "members": [{"member": "3.4 per nm², or 6 for each (1×1) cell of the unreconstructed face", "note": "Bonds cut: 5 In–O and 5 In–Br. It had 1 of its 3 ligands, and took 2 from other atoms.", "r²SCAN+rVV10": 5.68, "RPBE": 2.51, "rev-vdW-DF2": 4.71, "HSE06": 4.04}, {"member": "5.1 per nm², or 9 for each (1×1) cell of the unreconstructed face", "note": "Bonds cut: 1 In–O and 1 In–Br. It had 3 of its 3 ligands already.", "r²SCAN+rVV10": 2.45, "RPBE": 0.77, "rev-vdW-DF2": 2.08, "HSE06": 1.47}, {"member": "6.8 per nm², or 12 for each (1×1) cell of the unreconstructed face", "note": "Bonds cut: 1 In–O. It had 3 of its 3 ligands already.", "r²SCAN+rVV10": 2.04, "RPBE": 0.46, "rev-vdW-DF2": 1.69, "HSE06": 1.14}, {"member": "10.1 per nm², or 18 for each (1×1) cell of the unreconstructed face", "note": "Bonds cut: 1 In–Br. It had 3 of its 3 ligands already.", "r²SCAN+rVV10": 1.29, "RPBE": -0.06, "rev-vdW-DF2": 1.11, "HSE06": 0.48}], "agreement": {"margin": 0.03, "all methods": {"on_each_member's_sign": {"agree": 3, "disagree": 1}, "on_each_pair's_order": {"agree": 6, "disagree": 0}}, "RPBE against r²SCAN+rVV10": {"on_each_member's_sign": {"agree": 3, "disagree": 1}, "on_each_pair's_order": {"agree": 6, "disagree": 0}, "mean_difference": -1.95, "mean_absolute_difference_as_percent_of_the_mean_size": 67.9, "mean_absolute_difference_in_changes_between_members_as_percent_of_their_mean_size": 40.9}, "rev-vdW-DF2 against r²SCAN+rVV10": {"on_each_member's_sign": {"agree": 4, "disagree": 0}, "on_each_pair's_order": {"agree": 6, "disagree": 0}, "mean_difference": -0.467, "mean_absolute_difference_as_percent_of_the_mean_size": 16.3, "mean_absolute_difference_in_changes_between_members_as_percent_of_their_mean_size": 17.6}, "HSE06 against r²SCAN+rVV10": {"on_each_member's_sign": {"agree": 4, "disagree": 0}, "on_each_pair's_order": {"agree": 6, "disagree": 0}, "mean_difference": -1.08, "mean_absolute_difference_as_percent_of_the_mean_size": 37.8, "mean_absolute_difference_in_changes_between_members_as_percent_of_their_mean_size": 18.9}}}]}